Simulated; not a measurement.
{"series": "Adsorbed atoms at the step along [1-11] on Mo(110)", "what_changes": "the guest", "about": "These values are gathered from the members' own records, and the series may have further members that aren't given here. A pair of members is compared in the methods that have both. The methods disagree on it if two put it in opposite orders, each by more than any stated margin, and it's otherwise too close to tell if one is within that margin. Signs are counted likewise. A percentage is null where the mean size is within the margin. Agreement between methods doesn't show that they're right.", "quantities": [{"quantity": "the binding to the step, in eV", "methods_and_checks": ["Single points in VASP on PBEsol's structures, each stretched to the method's own bulk lattice, at 0 K and with no reconstruction. The method missed our check of whether guests gather at steps: r²SCAN+rVV10 matched 27 of 29 observations on our usual k-mesh, but so does always guessing steps. The cell's size is the largest numerical error that we found. In PBEsol tests of guests on Cu, Mo and Ru, terraces about 1.5 times as wide moved the binding by 0.01 to 0.12 eV, which is 5 to 40% of those over 0.1 eV."], "members": [{"member": "B", "r²SCAN+rVV10": 0.46, "PBEsol": 0.47, "RPBE": 0.39}, {"member": "Br", "r²SCAN+rVV10": 0.29, "PBEsol": 0.21, "RPBE": 0.36}, {"member": "C", "r²SCAN+rVV10": -0.07, "PBEsol": -0.04, "RPBE": -0.08}, {"member": "Cl", "r²SCAN+rVV10": 0.38, "PBEsol": 0.3, "RPBE": 0.46}, {"member": "F", "r²SCAN+rVV10": 0.66, "PBEsol": 0.66, "RPBE": 0.7}, {"member": "H", "r²SCAN+rVV10": 0.09, "PBEsol": 0.03, "RPBE": 0.1}, {"member": "N", "r²SCAN+rVV10": -0.16, "PBEsol": -0.12, "RPBE": -0.12}, {"member": "P", "r²SCAN+rVV10": 0.32, "PBEsol": 0.38, "RPBE": 0.25}, {"member": "S", "r²SCAN+rVV10": -0.14, "PBEsol": -0.09, "RPBE": -0.08}, {"member": "Si", "r²SCAN+rVV10": 0.79, "PBEsol": 0.81, "RPBE": 0.69}], "agreement": {"margin": 0.05, "all methods": {"on_each_member's_sign": {"agree": 8, "disagree": 0, "too_close_to_tell": 2}, "on_each_pair's_order": {"agree": 37, "disagree": 3, "too_close_to_tell": 5}}, "PBEsol against r²SCAN+rVV10": {"on_each_member's_sign": {"agree": 8, "disagree": 0, "too_close_to_tell": 2}, "on_each_pair's_order": {"agree": 41, "disagree": 1, "too_close_to_tell": 3}, "mean_difference": -0.001, "mean_absolute_difference_as_percent_of_the_mean_size": 12.8, "mean_absolute_difference_in_changes_between_members_as_percent_of_their_mean_size": 15.6}, "RPBE against r²SCAN+rVV10": {"on_each_member's_sign": {"agree": 10, "disagree": 0}, "on_each_pair's_order": {"agree": 38, "disagree": 1, "too_close_to_tell": 6}, "mean_difference": 0.005, "mean_absolute_difference_as_percent_of_the_mean_size": 16.4, "mean_absolute_difference_in_changes_between_members_as_percent_of_their_mean_size": 19.4}}}]}